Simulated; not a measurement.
{"formula": "Ra3In2O5Br2", "space_group": "I4/mmm", "property": "orbital make-up of the electronic states", "method": {"name": "r²SCAN, with Löwdin's projections of the states", "program": "our DFT code", "known_error": "In our tests on 61 crystals, our DFT code and VASP agreed within 0.05 eV on a centre and 1 point on a share nine times in ten, but another choice of orbitals often changes a share by 10 to 60% of itself, and typically moves a centre by 0.1 eV, or by 0.3 for an early metal's d and 0.7 for a metal's p."}, "notes": ["Our DFT code projects the states on free atoms' orbitals, made orthogonal by Löwdin's method, and our own script averages over energy, so counts and shares are approximate.", "A shell's centre is the mean energy of the middle 80% of its filled states, over all its element's atoms, and its marks are the means around their 10% and 90% points. Its count includes its share of the bonds, so a formally empty shell has one too.", "What a shell has below the lowest energy that is counted, as in the 2s bands of N, O and F, is left out, so its count can be short.", "Energies are from the valence-band top, and states are counted down to −12 eV, or −17 for In 5s. A shell may have gaps between its marks, so its centre is a mean and needn't be a level. Weight in a distant band can pull a mark far out, and the centre too.", "The shares of the highest filled and the lowest empty state are means over any states that are degenerate with them. Those within 0.3 eV can differ, since a flatter band nearby can outweigh that state.", "The rest of the states lies in shells that aren't named, such as most elements' outer s, or in no orbital, as between the atoms. Most metals' empty p shells aren't projected on, so their neighbours' counts and shares take in part of that weight.", "The empty d shell of Ra is projected on for the shares, and not for the counts.", "The d shell of Ra is wide enough to take in part of the neighbours' states, so its weight in the filled states can be too high.", "These states are calculated without spin–orbit coupling, which would split Br 4p and In 5p.", "The remaining notes are on the crystal's structure and ground state.", "Nearly all the compounds of Ra from which the hull is built are copies of like elements' compounds, so a missing competing phase is likelier than usual.", "The gap of an oxide of Zn, Cd, In or tetravalent Sn in r²SCAN is often half the real one."], "structure": {"cell": {"a": 4.329, "c": 26.867}, "sites": [["Ra", "2a", 0, 0, 0], ["Ra", "4e", 0, 0, 0.1532], ["In", "4e", 0, 0, 0.423], ["O", "2b", 0, 0, 0.5], ["O", "8g", 0, 0.5, 0.0872], ["Br", "4e", 0, 0, 0.2958]], "relaxed_in": "r²SCAN", "starting_structure": "a guess, made by putting other elements into another crystal's structure, with its cell estimated from like compounds, by learned potentials and a fit to DFT's volumes"}, "values": {"filled_shells": {"In 5s": {"electrons_per_atom": 0.6, "centre_eV": -4.86, "lower_mark_eV": -6.3, "upper_mark_eV": -3.2}, "In 5p": {"electrons_per_atom": 0.8, "centre_eV": -2.82, "lower_mark_eV": -6.7, "upper_mark_eV": -1.4}, "O 2p": {"electrons_per_atom": 5.2, "centre_eV": -1.4, "lower_mark_eV": -3.8, "upper_mark_eV": -0.5}, "Br 4p": {"electrons_per_atom": 5.7, "centre_eV": -1.99, "lower_mark_eV": -2.9, "upper_mark_eV": -1.2}}, "shares_within_0.3_eV_of_the_valence_band_top_percent": {"O 2p": 94, "Ra 6d": 1, "Br 4p": 1, "the rest": 4}, "shares_within_0.3_eV_of_the_conduction_band_bottom_percent": {"In 5s": 51, "Br 4p": 7, "O 2p": 4, "In 5p": 3, "Ra 6d": 1, "the rest": 33}, "shares_of_the_highest_filled_state_percent": {"O 2p": 94, "the rest": 6}, "shares_of_the_lowest_empty_state_percent": {"In 5s": 52, "Br 4p": 5, "In 5p": 3, "the rest": 38}}, "ground_state": {"method": "r²SCAN", "program": "our DFT code", "energy_above_hull_meV_per_atom": 1, "magnetic_order": "none"}, "run_times": {"this_property": ["Our DFT code, r²SCAN single point with density of states, 2 runs (12 atoms, 6×6×6 k-mesh, 13×13×13 k-mesh for the density of states): 43 to 46 s each on 16 vCPUs (Intel Xeon).", "Of these, the runs added for the analysis of the shells (methods run: r²SCAN) used 12 vCPU-minutes.", "Of these, the runs added for the analysis of the band edges (methods run: r²SCAN) used 11 vCPU-minutes.", "A calculation may also rest on runs that weren't added for it."]}}